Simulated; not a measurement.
{"formula": "K2Sn(AsO4)2", "space_group": "P-3", "property": "band gap", "method": {"name": "HSE06, without phonons or spin–orbit coupling, but for the values that name the coupling", "program": "dft", "known_error": "In our tests on crystals other than halides to which it gave 4 to 6 eV, HSE06 missed 14 measured band gaps by 0.4 eV on average, nearly always too narrow, and 28 edges of absorption by as much, either way."}, "notes": ["The change that spin–orbit coupling makes to the gap is from HSE06 made self-consistent with it."], "values": {"band_gap_eV": 5.03, "gap_type": "indirect", "valence_top_at": "A", "conduction_bottom_at": "Γ", "least_direct_gap_eV": 5.09, "least_direct_gap_at": "Γ", "band_gap_with_spin_orbit_eV": 5.03, "least_direct_gap_with_spin_orbit_eV": 5.08}, "structure": {"cell": {"a": 5.128, "c": 9.375}, "sites": [["K", "2d", "1/3", "2/3", 0.3578], ["Sn", "1a", 0, 0, 0], ["As", "2d", "1/3", "2/3", 0.8148], ["O", "2d", "1/3", "2/3", 0.6374], ["O", "6g", 0.0336, 0.3382, 0.8706]], "relaxed_in": "r²SCAN", "starting_structure": "a guess, made by putting other elements into another crystal's structure, and relaxing or resizing it with learned potentials"}, "ground_state": {"method": "r²SCAN", "program": "dft", "energy_above_hull_meV_per_atom": 0, "band_gap_eV": 3.88, "band_gap_with_spin_orbit_eV": 3.88, "magnetic_order": "none"}, "run_times": {"this_property": ["HSE06 single point (13 atoms, 32 k-points): 13 s on 16 vCPUs (Intel Xeon).", "HSE06+SOC single point (13 atoms, 32 k-points): 1.8 min on 16 vCPUs (Intel Xeon).", "Together these used 32 vCPU-minutes."]}}